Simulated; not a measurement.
{"subject": "Diffusion of Ru in place of Rh, with one Rh vacancy, along the Σ3 (112)[1-10] symmetric tilt boundary of RhAl (CsCl type)", "series": ["Vacancies, alone or with a guest, diffusing along the Σ3 (112)[1-10] symmetric tilt boundary of RhAl (CsCl type), in which the moving element changes", "Diffusion of Ru in place of Rh, with one Rh vacancy, along grain boundaries of RhAl (CsCl type), in which the boundary changes"], "method": "Plane-wave PAW r²SCAN, at a cutoff of 450 eV, with no spin–orbit coupling, zero-point energy, tunnelling or entropy. The periodic cell has 192 sites and one defect, 9.9 Å from its images. Its size is fixed, as are the atoms at its second boundary, 14.8 Å away. The perfect crystal's cell has 128 sites, and meshes that are about as dense. The perfect crystal's lowest form was also relaxed in r²SCAN in a cell of 432 sites. That changes its lowest energy by -0.13 eV in r²SCAN, and the segregation energies count from there. PBEsol and RPBE take r²SCAN's change. The perfect crystal's barriers are still the smaller cell's. A learned potential proposed the defect's forms and the hops between them, some of several atoms at once, within about 4.5 Å of the boundary. An optimiser of ours then relaxed on r²SCAN's forces the forms that might be lowest, and the forms and saddles of the lowest routes, aiming at 0.03 eV/Å, on 4 k-points and with a Gaussian smearing of 0.25 eV. Those runs had no spin. It passed by those of the host's hops that the potential, corrected by the case's DFT results, put about 0.3 eV or more under their route's top. Hops in which atoms pass from site to site in a ring round the cell, or that take an antisite about half its width from the rest of the defect, were left out. Each relaxed hop was traced from end to end, in steps that move no atom by more than about 1 Å, so a short one may have no points but its ends and its top. No frequencies were calculated. Each energy is a single point on 22 k-points, with a search for lower electronic states, extrapolated from a smearing of 0.15 eV. There the program solves a few k-points and interpolates to the rest, and the search's trials take a coarser mesh. The other methods are such single points on r²SCAN's deciding structures, on 22 k-points, scaled to their own volume of RhAl: PBEsol (360 eV, lengths × 0.9977) and RPBE (360 eV, lengths × 1.0142). Lengths, charges and moments are r²SCAN's. A route is a chain of hops that carries Ru on without end, at least partly along the named direction, and its migration barrier is its highest point over that defect's lowest form. A guest and its vacancy or extra atom travel together, within about half the cell's width, so routes on which they part are left out. Of the host's atoms only Rh was sent from site to site, so forms and routes with antisites weren't sought, though any that turned up count. They could raise or lower the barrier. Each migration barrier counts from the lowest state in its own cell, so where the boundary binds the mover it can have a higher one than the crystal and still carry more.", "known_errors": "In random cases without a gap, a second search, twice as hard and on another potential, changed the easiest direction's value by 0.03 eV on average (2% of the mean value), and by over 0.1 eV in 4 of 32, and the other direction's by 0.02 eV on average (1% of the mean value), and by over 0.1 eV in 3 of 32. In tests, mostly of metals' grain boundaries, a new search in a cell of about twice the area changed the easiest direction's value by 0.15 eV on average (8% of the mean value), and by over 0.1 eV in 7 of 12, and the other direction's by 0.13 eV on average (6% of the mean value), and by over 0.1 eV in 3 of 11. One ordered boundary or interface at 0 K isn't a real one, which is more disordered and has many routes. ", "lab_check": "Too few measurements could be compared to pass or fail our migration barriers in conducting compounds. The mean error of r²SCAN was 1.56 eV for 3 loosely measured activation energies of guests in films of TiN (205% of their size, with all of ours too high). Such measurements disagree widely, and a film may have open gaps between its grains.", "clean_boundary": {"method": "r²SCAN", "crystal": "CsCl type", "sigma": 3, "disorientation_deg": 60.0, "energy_J_m2": 0.646, "excess_volume_A": 0.18, "work_of_separation_J_m2": 3.93, "roomiest_hole_radius_A": 1.9, "roomiest_hole_radius_in_the_bulk_A": 1.67, "repeat_in_coincidence_cells": 1, "found_by": "A search of 1,212 trials on interatomic potentials, ranked by the learned PET-MAD, varied the grains' slide, the boundary's number of atoms and its repeat, at the crystal's composition. r²SCAN relaxed the lowest candidates, and this is the lowest of those that ended soundly, or the simplest that ties with it."}, "in_the_perfect_crystal": [{"defect": "Ru in place of Rh, with one Rh vacancy", "searched": {"PET-MAD": {"starts": 20, "forms": 4, "paths": 10}, "r²SCAN": {"forms": 4, "paths": 1}}, "forms": [{"form": "A", "Ru": {"neighbours_A": {"Al": [2.56, 2.56, 2.56, 2.56, 2.56, 2.56, 2.56, 2.64], "Rh": [2.99, 2.99, 2.99, 3.0, 3.0, 3.0]}, "next_atom_beyond_those_A": 4.21, "Voronoi_volume_A3": 13.1, "from_the_nearest_Rh_site_A": 0.01, "Bader_charge_e": -2.38}, "emptiest_Rh_site_before_it_was_emptied": {"neighbours_A": {"Al": [2.58, 2.58, 2.58, 2.58, 2.58, 2.58, 2.58, 2.58], "Rh": [2.98, 2.98, 2.98, 2.98, 2.98, 2.98]}, "next_atom_beyond_those_A": 4.21, "Voronoi_volume_A3": 13.2}, "nearest_atom_to_that_site_now_A": 2.46, "Ru_to_that_A": 5.15, "over_the_lowest_form_eV": {"r²SCAN": 0.0}}, {"form": "B", "Ru": {"neighbours_A": {"Al": [2.55, 2.56, 2.56, 2.56, 2.56, 2.56, 2.56, 2.56], "Rh": [2.97, 2.97, 3.0, 3.0, 3.0, 3.0]}, "next_atom_beyond_those_A": 4.21, "Voronoi_volume_A3": 13.0, "from_the_nearest_Rh_site_A": 0.0, "Bader_charge_e": -2.49}, "emptiest_Rh_site_before_it_was_emptied": {"neighbours_A": {"Al": [2.58, 2.58, 2.58, 2.58, 2.58, 2.58, 2.58, 2.58], "Rh": [2.98, 2.98, 2.98, 2.98, 2.98, 2.98]}, "next_atom_beyond_those_A": 4.21, "Voronoi_volume_A3": 13.2}, "nearest_atom_to_that_site_now_A": 2.46, "Ru_to_that_A": 5.96, "over_the_lowest_form_eV": {"r²SCAN": 0.08}}, {"form": "C", "Ru": {"neighbours_A": {"Al": [2.54, 2.54, 2.54, 2.54, 2.54, 2.54, 2.54, 2.54], "Rh": [2.97, 2.99, 2.99, 2.99, 2.99]}, "next_atom_beyond_those_A": 4.2, "Voronoi_volume_A3": 12.9, "from_the_nearest_Rh_site_A": 0.03, "Bader_charge_e": -2.99}, "emptiest_Rh_site_before_it_was_emptied": {"neighbours_A": {"Al": [2.58, 2.58, 2.58, 2.58, 2.58, 2.58, 2.58, 2.58], "Rh": [2.98, 2.98, 2.98, 2.98, 2.98, 2.98]}, "next_atom_beyond_those_A": 4.21, "Voronoi_volume_A3": 13.2}, "nearest_atom_to_that_site_now_A": 2.45, "Ru_to_that_A": 3.0, "over_the_lowest_form_eV": {"r²SCAN": 0.2}}], "main_hops": [{"hop": 1, "between_forms": ["C", "C"], "atoms_that_move_A": [["Ru", 3.03]], "Ru_at_the_top": {"neighbours_A": {"Al": [2.33, 2.34, 2.34, 2.34]}, "next_atom_beyond_those_A": 3.32, "Voronoi_volume_A3": 16.9, "Bader_charge_e": -1.74}, "top_over_its_two_ends_eV": {"r²SCAN": [4.05, 4.05]}, "top_over_the_lowest_form_eV": {"r²SCAN": 4.25}}], "lowest_route_in_any_direction": {"hops_in_a_repeat": 5, "repeat_A": 2.98, "highest_hop": 1, "migration_barrier_eV": {"r²SCAN": 4.25, "PBEsol": 4.12, "RPBE": 3.76}}}], "at_the_boundary": [{"defect": "Ru in place of Rh, with one Rh vacancy", "searched": {"PET-MAD": {"starts": 76, "forms": 63, "paths": 145}, "r²SCAN": {"forms": 16, "paths": 4, "further_tops_looked_at": 4}}, "forms": [{"form": "A", "Ru": {"height_A": 2.49, "neighbours_A": {"Al": [2.53, 2.55, 2.55, 2.56, 2.56, 2.56, 2.57, 2.63], "Rh": [2.97, 2.98, 3.01, 3.01, 3.01, 3.06]}, "next_atom_beyond_those_A": 4.18, "Voronoi_volume_A3": 13.1, "from_the_nearest_Rh_site_A": 0.04, "Bader_charge_e": -2.38}, "emptiest_Rh_site_before_it_was_emptied": {"height_A": 1.37, "neighbours_A": {"Al": [2.5, 2.53, 2.53, 2.56, 2.6, 2.66, 2.66], "Rh": [2.75, 2.95, 2.95, 2.97, 3.03, 3.03]}, "next_atom_beyond_those_A": 3.73, "Voronoi_volume_A3": 13.7}, "nearest_atom_to_that_site_now_A": 2.39, "Ru_to_that_A": 4.71, "over_the_lowest_form_eV": {"r²SCAN": 0.0}}, {"form": "B", "Ru": {"height_A": 3.76, "neighbours_A": {"Al": [2.53, 2.53, 2.54, 2.54, 2.57, 2.59, 2.6, 2.6], "Rh": [2.97, 2.99, 2.99, 2.99, 3.0, 3.0]}, "next_atom_beyond_those_A": 4.19, "Voronoi_volume_A3": 13.0, "from_the_nearest_Rh_site_A": 0.02, "Bader_charge_e": -2.36}, "emptiest_Rh_site_before_it_was_emptied": {"height_A": 1.37, "neighbours_A": {"Al": [2.5, 2.53, 2.53, 2.56, 2.6, 2.66, 2.66], "Rh": [2.75, 2.95, 2.95, 2.97, 3.03, 3.03]}, "next_atom_beyond_those_A": 3.73, "Voronoi_volume_A3": 13.7}, "nearest_atom_to_that_site_now_A": 2.41, "Ru_to_that_A": 4.19, "over_the_lowest_form_eV": {"r²SCAN": 0.02}}, {"form": "C", "Ru": {"height_A": 3.75, "neighbours_A": {"Al": [2.54, 2.54, 2.54, 2.54, 2.56, 2.56, 2.59, 2.59], "Rh": [2.98, 2.98, 2.98, 3.0, 3.0, 3.05]}, "next_atom_beyond_those_A": 4.18, "Voronoi_volume_A3": 13.0, "from_the_nearest_Rh_site_A": 0.04, "Bader_charge_e": -2.47}, "emptiest_Rh_site_before_it_was_emptied": {"height_A": 1.37, "neighbours_A": {"Al": [2.5, 2.53, 2.53, 2.56, 2.6, 2.66, 2.66], "Rh": [2.75, 2.95, 2.95, 2.97, 3.03, 3.03]}, "next_atom_beyond_those_A": 3.73, "Voronoi_volume_A3": 13.7}, "nearest_atom_to_that_site_now_A": 2.38, "Ru_to_that_A": 5.42, "over_the_lowest_form_eV": {"r²SCAN": 0.03}}, {"form": "D", "Ru": {"height_A": 2.52, "neighbours_A": {"Al": [2.53, 2.53, 2.54, 2.54, 2.55, 2.56, 2.56, 2.6], "Rh": [2.96, 2.99, 3.0, 3.02, 3.04]}, "next_atom_beyond_those_A": 4.19, "Voronoi_volume_A3": 13.1, "from_the_nearest_Rh_site_A": 0.02, "Bader_charge_e": -2.87}, "emptiest_Rh_site_before_it_was_emptied": {"height_A": 1.37, "neighbours_A": {"Al": [2.5, 2.53, 2.53, 2.56, 2.6, 2.66, 2.66], "Rh": [2.75, 2.95, 2.95, 2.97, 3.03, 3.03]}, "next_atom_beyond_those_A": 3.73, "Voronoi_volume_A3": 13.7}, "nearest_atom_to_that_site_now_A": 2.37, "Ru_to_that_A": 2.96, "over_the_lowest_form_eV": {"r²SCAN": 0.17}}, {"form": "E", "Ru": {"height_A": 0.03, "neighbours_A": {"Al": [2.55, 2.56, 2.58, 2.6, 2.6, 2.62, 2.62, 2.62], "Rh": [3.01, 3.01, 3.02, 3.02, 3.04]}, "next_atom_beyond_those_A": 4.19, "Voronoi_volume_A3": 13.8, "from_the_nearest_Rh_site_A": 0.04, "Bader_charge_e": -3.08}, "emptiest_Rh_site_before_it_was_emptied": {"height_A": 2.51, "neighbours_A": {"Al": [2.56, 2.56, 2.57, 2.57, 2.59, 2.59, 2.59, 2.65], "Rh": [2.95, 2.95, 2.98, 2.98, 3.0, 3.05]}, "next_atom_beyond_those_A": 4.19, "Voronoi_volume_A3": 13.3}, "nearest_atom_to_that_site_now_A": 2.43, "Ru_to_that_A": 3.09, "over_the_lowest_form_eV": {"r²SCAN": 0.47}}, {"form": "F", "Ru": {"height_A": 1.32, "neighbours_A": {"Al": [2.51, 2.52, 2.53, 2.55, 2.56, 2.62, 2.62], "Rh": [2.68, 2.96, 2.98, 3.01, 3.03]}, "next_atom_beyond_those_A": 3.68, "Voronoi_volume_A3": 13.6, "from_the_nearest_Rh_site_A": 0.07, "Bader_charge_e": -2.56}, "emptiest_Rh_site_before_it_was_emptied": {"height_A": 2.51, "neighbours_A": {"Al": [2.56, 2.56, 2.57, 2.57, 2.59, 2.59, 2.59, 2.65], "Rh": [2.95, 2.95, 2.98, 2.98, 3.0, 3.05]}, "next_atom_beyond_those_A": 4.19, "Voronoi_volume_A3": 13.3}, "nearest_atom_to_that_site_now_A": 2.42, "Ru_to_that_A": 3.01, "over_the_lowest_form_eV": {"r²SCAN": 0.65}}, {"form": "G", "Ru": {"height_A": 2.5, "neighbours_A": {"Al": [2.52, 2.54, 2.54, 2.57, 2.57, 2.57, 2.58, 2.6], "Rh": [2.96, 2.96, 3.01, 3.01, 3.04]}, "next_atom_beyond_those_A": 4.17, "Voronoi_volume_A3": 13.3, "from_the_nearest_Rh_site_A": 0.02, "Bader_charge_e": -2.72}, "emptiest_Rh_site_before_it_was_emptied": {"height_A": 0.0, "neighbours_A": {"Al": [2.57, 2.59, 2.62, 2.62, 2.64, 2.64, 2.64, 2.64], "Rh": [3.03, 3.03, 3.03, 3.03, 3.05, 3.05]}, "next_atom_beyond_those_A": 4.21, "Voronoi_volume_A3": 14.0}, "nearest_atom_to_that_site_now_A": 2.46, "Ru_to_that_A": 3.04, "over_the_lowest_form_eV": {"r²SCAN": 1.08}}], "main_hops": [{"hop": 1, "between_forms": ["F", "D"], "atoms_that_move_A": [["Ru", 3.02]], "Ru_at_the_top": {"height_A": 1.83, "neighbours_A": {"Al": [2.36, 2.37, 2.38, 2.38]}, "next_atom_beyond_those_A": 3.23, "Voronoi_volume_A3": 17.3, "Bader_charge_e": -1.65}, "top_over_its_two_ends_eV": {"r²SCAN": [2.91, 3.39]}, "top_over_the_lowest_form_eV": {"r²SCAN": 3.56}}, {"hop": 2, "between_forms": ["E", "G"], "atoms_that_move_A": [["Ru", 3.08]], "Ru_at_the_top": {"height_A": 1.22, "neighbours_A": {"Al": [2.36, 2.37, 2.37, 2.37]}, "next_atom_beyond_those_A": 3.2, "Voronoi_volume_A3": 17.3, "Bader_charge_e": -1.94}, "top_over_its_two_ends_eV": {"r²SCAN": [3.82, 3.2]}, "top_over_the_lowest_form_eV": {"r²SCAN": 4.29}}], "lowest_route_along_[1-10]": {"hops_in_a_repeat": 12, "repeat_A": {"[1-10]": 4.21, "[11-1]": 0.0}, "highest_hop": 1, "migration_barrier_eV": {"r²SCAN": 3.56, "PBEsol": 3.44, "RPBE": 3.12}}, "lowest_route_along_[11-1]": {"hops_in_a_repeat": 11, "repeat_A": {"[1-10]": 0.0, "[11-1]": 5.16}, "highest_hop": 2, "migration_barrier_eV": {"r²SCAN": 4.29, "PBEsol": 4.14, "RPBE": 3.75}}}], "result": {"in the perfect crystal": {"migration_barrier_eV": {"r²SCAN": 4.25, "PBEsol": 4.12, "RPBE": 3.76}}, "along [1-10]": {"migration_barrier_eV": {"r²SCAN": 3.56, "PBEsol": 3.44, "RPBE": 3.12}}, "along [11-1]": {"migration_barrier_eV": {"r²SCAN": 4.29, "PBEsol": 4.14, "RPBE": 3.75}}, "segregation_energy_eV_negative_if_bound": {"r²SCAN": 0.06, "PBEsol": 0.1, "RPBE": 0.1}, "easiest_top_over_the_lowest_state_in_the_perfect_crystal_eV": {"r²SCAN": 3.62, "PBEsol": 3.54, "RPBE": 3.23}, "easiest_direction_less_the_perfect_crystal_eV": {"r²SCAN": -0.69, "PBEsol": -0.68, "RPBE": -0.64}, "agreement": "The methods agree on the sign. In r²SCAN, PBEsol and RPBE the migration barrier is lower along the boundary. They span 0.05 eV, or 7% of the largest.", "with_the_segregation_energy_counted": {"about": "That difference plus the segregation energy is the change in the activation energy of the flux that this defect carries, while it's dilute and in equilibrium with the perfect crystal. A strongly bound one soon fills its sites, and then gains less. Another defect may carry more.", "easiest_direction_less_the_perfect_crystal_eV": {"r²SCAN": -0.63, "PBEsol": -0.58, "RPBE": -0.53}, "agreement": "The methods agree on the sign. In r²SCAN, PBEsol and RPBE that flux has a lower activation energy along the boundary. They span 0.10 eV, or 16% of the largest."}, "log10_rates": {"about": "The common logarithm of (kT/h) exp(−E/kT), per second, with that migration barrier as E. The prefactor is assumed, and entropies and correlation are left out, so it may be off by a few powers of ten. It's for a defect that is already there.", "at_100_C": {"easiest direction": {"r²SCAN": -35.2, "PBEsol": -33.6, "RPBE": -29.2, "spread": 6.0}, "perfect crystal": {"r²SCAN": -44.5, "PBEsol": -42.8, "RPBE": -37.9, "spread": 6.6}}, "at_400_C": {"easiest direction": {"r²SCAN": -13.5, "PBEsol": -12.6, "RPBE": -10.2, "spread": 3.3}, "perfect crystal": {"r²SCAN": -18.7, "PBEsol": -17.7, "RPBE": -15.0, "spread": 3.7}}}}, "structures": {"of": "Ru in place of Rh, with one Rh vacancy, at the boundary, relaxed in r²SCAN", "cell_A": [[8.4246, 5.159, 0.0], [-8.4246, 5.159, 0.0], [0.0, 0.0, 29.5467]], "boundary_at_z_A": 14.77, "symbols": "Al Al Al Al Al Al Al Al Al Al Al Al Rh Rh Rh Rh Rh Rh Rh Rh Rh Rh Rh Rh Al Al Al Al Al Al Al Al Al Al Al Al Al Al Al Al Al Al Al Al Al Al Al Al Al Al Al Al Al Al Al Al Al Al Al Al Al Al Al Al Al Al Al Al Al Al Al Al Al Al Al Al Al Al Al Al Al Al Al Al Al Al Al Al Al Al Al Al Al Al Al Al Al Al Al Al Al Al Al Al Al Al Al Al Rh Rh Rh Rh Rh Rh Rh Rh Rh Rh Rh Rh Rh Rh Rh Rh Rh Rh Rh Rh Rh Rh Rh Rh Rh Rh Rh Rh Rh Rh Rh Rh Rh Rh Rh Rh Rh Rh Rh Rh Rh Rh Rh Rh Rh Rh Rh Rh Rh Rh Rh Rh Rh Rh Rh Rh Rh Rh Rh Rh Rh Rh Rh Rh Rh Rh Rh Rh Rh Rh Rh Rh Rh Rh Rh Rh Rh Rh Rh Rh Rh Rh Ru", "lowest_form_A": [[-2.11, 5.2, 0.0], [-4.21, 6.93, 1.34], [-4.21, 6.93, 28.21], [2.11, 0.04, 0.0], [0.0, 1.77, 1.34], [0.0, 1.77, 28.21], [2.11, 5.2, 0.0], [0.0, 6.93, 1.34], [0.0, 6.93, 28.21], [6.32, 5.2, 0.0], [4.21, 6.93, 1.34], [4.21, 6.93, 28.21], [-2.11, 7.79, 0.0], [-4.21, 9.49, 1.37], [-4.21, 9.49, 28.17], [2.11, 2.63, 0.0], [0.0, 4.33, 1.37], [0.0, 4.33, 28.17], [2.11, 7.79, 0.0], [0.0, 9.49, 1.37], [0.0, 9.49, 28.17], [6.32, 7.79, 0.0], [4.21, 9.49, 1.37], [4.21, 9.49, 28.17], [-2.1, 8.62, 2.49], [-4.21, 5.18, 3.73], [-2.1, 6.9, 4.96], [-4.21, 8.62, 6.18], [-2.1, 5.18, 7.4], [-4.21, 6.89, 8.61], [-2.1, 8.62, 9.86], [-4.19, 10.32, 11.07], [-2.09, 6.9, 12.3], [-4.18, 8.6, 13.44], [-2.08, 10.3, 14.78], [-4.2, 8.54, 16.12], [-2.1, 6.84, 17.26], [-4.21, 10.27, 18.49], [-2.11, 8.57, 19.7], [-4.22, 6.85, 20.93], [-2.1, 5.15, 22.15], [-4.21, 8.59, 23.36], [-2.1, 6.88, 24.59], [-4.21, 5.17, 25.82], [-2.1, 8.62, 27.06], [2.11, 3.46, 2.48], [0.0, 0.02, 3.73], [2.11, 1.74, 4.95], [0.0, 3.46, 6.18], [2.11, 0.02, 7.4], [0.0, 1.73, 8.61], [2.11, 3.45, 9.84], [0.01, 5.17, 11.05], [2.1, 1.72, 12.32], [0.01, 3.4, 13.45], [2.12, 5.13, 14.78], [0.01, 3.27, 16.09], [2.05, 1.65, 17.2], [0.01, 5.13, 18.49], [2.1, 3.41, 19.7], [0.01, 1.7, 20.93], [2.11, -0.01, 22.14], [0.0, 3.44, 23.36], [2.11, 1.72, 24.59], [0.0, 0.01, 25.81], [2.11, 3.46, 27.06], [2.11, 8.62, 2.48], [0.0, 5.18, 3.73], [2.11, 6.9, 4.95], [0.0, 8.62, 6.19], [2.11, 5.18, 7.4], [0.01, 6.89, 8.61], [2.11, 8.61, 9.85], [-0.01, 10.33, 11.11], [2.11, 6.88, 12.3], [-0.01, 8.58, 13.45], [2.1, 10.31, 14.81], [0.0, 8.57, 16.13], [2.12, 6.84, 17.25], [0.01, 10.32, 18.38], [2.12, 8.57, 19.7], [0.01, 6.86, 20.94], [2.11, 5.15, 22.15], [0.0, 8.6, 23.36], [2.11, 6.88, 24.59], [0.0, 5.17, 25.82], [2.11, 8.62, 27.06], [6.32, 8.62, 2.48], [4.22, 5.18, 3.73], [6.32, 6.9, 4.95], [4.22, 8.62, 6.18], [6.32, 5.18, 7.4], [4.22, 6.89, 8.61], [6.32, 8.61, 9.84], [4.22, 10.32, 11.06], [6.34, 6.86, 12.32], [4.21, 8.59, 13.44], [6.33, 10.29, 14.78], [4.22, 8.54, 16.12], [6.39, 6.81, 17.2], [4.22, 10.27, 18.49], [6.33, 8.57, 19.7], [4.23, 6.85, 20.93], [6.33, 5.14, 22.14], [4.22, 8.59, 23.36], [6.32, 6.88, 24.59], [4.22, 5.17, 25.82], [6.32, 8.62, 27.06], [-2.1, 6.06, 2.51], [-4.21, 7.76, 3.78], [-2.1, 9.48, 4.96], [-4.21, 6.03, 6.18], [-2.1, 7.76, 7.4], [-4.21, 9.48, 8.6], [-2.1, 6.03, 9.82], [-4.22, 7.74, 11.0], [-4.19, 6.02, 13.41], [-2.08, 7.69, 14.79], [-4.21, 5.98, 16.15], [-2.1, 9.4, 17.29], [-4.23, 7.69, 18.55], [-2.1, 5.99, 19.72], [-4.21, 9.44, 20.94], [-2.1, 7.72, 22.15], [-4.21, 6.01, 23.36], [-2.1, 9.46, 24.58], [-4.21, 7.74, 25.77], [-2.1, 6.05, 27.03], [2.11, 0.9, 2.51], [0.0, 2.6, 3.78], [2.11, 4.32, 4.96], [0.0, 0.87, 6.18], [2.11, 2.59, 7.4], [0.01, 4.32, 8.6], [2.1, 0.87, 9.84], [0.01, 2.6, 11.02], [2.11, 4.29, 12.26], [0.02, 0.84, 13.5], [2.17, 2.56, 14.77], [2.11, 4.24, 17.27], [0.01, 2.55, 18.52], [2.1, 0.82, 19.7], [0.0, 4.29, 20.95], [2.11, 2.56, 22.15], [0.0, 0.85, 23.36], [2.11, 4.3, 24.58], [0.0, 2.59, 25.77], [2.11, 0.89, 27.03], [2.11, 6.06, 2.51], [0.0, 7.76, 3.78], [2.11, 9.48, 4.96], [0.0, 6.03, 6.18], [2.11, 7.75, 7.39], [0.01, 9.48, 8.61], [2.12, 6.03, 9.82], [0.02, 7.74, 11.01], [2.11, 9.46, 12.28], [0.01, 6.0, 13.41], [2.1, 7.71, 14.78], [0.01, 5.98, 16.14], [2.12, 9.4, 17.29], [0.01, 7.72, 18.54], [2.11, 5.99, 19.72], [0.01, 9.44, 20.93], [2.12, 7.72, 22.15], [0.0, 6.01, 23.37], [2.11, 9.46, 24.58], [0.0, 7.75, 25.77], [2.11, 6.05, 27.03], [6.32, 6.06, 2.51], [4.21, 7.76, 3.78], [6.32, 9.48, 4.96], [4.22, 6.03, 6.18], [6.32, 7.76, 7.4], [4.22, 9.48, 8.61], [6.33, 6.04, 9.83], [4.22, 7.75, 11.01], [6.33, 9.45, 12.26], [4.2, 6.04, 13.41], [6.28, 7.72, 14.77], [4.23, 5.98, 16.15], [6.34, 9.4, 17.27], [4.24, 7.69, 18.55], [6.34, 5.98, 19.71], [4.22, 9.44, 20.94], [6.32, 7.72, 22.15], [4.22, 6.01, 23.36], [6.32, 9.46, 24.58], [4.21, 7.74, 25.77], [6.32, 6.05, 27.03], [-2.1, 9.46, 12.28]], "top_of_the_easiest_route_A": [[-2.11, 5.2, 0.0], [-4.21, 6.93, 1.34], [-4.21, 6.93, 28.21], [2.11, 0.04, 0.0], [0.0, 1.77, 1.34], [0.0, 1.77, 28.21], [2.11, 5.2, 0.0], [0.0, 6.93, 1.34], [0.0, 6.93, 28.21], [6.32, 5.2, 0.0], [4.21, 6.93, 1.34], [4.21, 6.93, 28.21], [-2.11, 7.79, 0.0], [-4.21, 9.49, 1.37], [-4.21, 9.49, 28.17], [2.11, 2.63, 0.0], [0.0, 4.33, 1.37], [0.0, 4.33, 28.17], [2.11, 7.79, 0.0], [0.0, 9.49, 1.37], [0.0, 9.49, 28.17], [6.32, 7.79, 0.0], [4.21, 9.49, 1.37], [4.21, 9.49, 28.17], [-2.1, 8.62, 2.48], [-4.21, 5.17, 3.73], [-2.1, 6.88, 4.95], [-4.2, 8.6, 6.17], [-2.1, 5.14, 7.38], [-4.21, 6.86, 8.59], [-2.1, 8.57, 9.84], [-4.19, 10.27, 11.04], [-2.14, 6.8, 12.32], [-4.21, 8.33, 13.46], [-2.07, 10.27, 14.77], [-4.2, 8.58, 16.08], [-2.12, 6.87, 17.21], [-4.21, 10.33, 18.5], [-2.11, 8.61, 19.71], [-4.21, 6.89, 20.94], [-2.11, 5.18, 22.15], [-4.21, 8.62, 23.37], [-2.11, 6.89, 24.6], [-4.21, 5.18, 25.82], [-2.11, 8.62, 27.07], [2.11, 3.46, 2.48], [0.0, 0.01, 3.73], [2.11, 1.72, 4.95], [0.01, 3.44, 6.18], [2.11, -0.01, 7.4], [0.02, 1.69, 8.6], [2.11, 3.44, 9.83], [-0.01, 5.13, 11.05], [2.02, 1.84, 12.23], [-0.02, 3.44, 13.43], [2.1, 5.14, 14.77], [0.01, 3.44, 16.12], [2.12, 1.73, 17.25], [0.0, 5.17, 18.49], [2.11, 3.45, 19.72], [0.0, 1.73, 20.95], [2.11, 0.02, 22.16], [0.0, 3.46, 23.37], [2.11, 1.74, 24.6], [0.0, 0.02, 25.82], [2.11, 3.46, 27.07], [2.11, 8.62, 2.48], [0.0, 5.17, 3.73], [2.11, 6.88, 4.95], [0.01, 8.6, 6.19], [2.12, 5.16, 7.4], [0.02, 6.86, 8.6], [2.12, 8.6, 9.93], [0.08, 10.25, 11.09], [2.13, 6.96, 12.3], [0.13, 8.61, 13.38], [1.94, 10.31, 15.0], [0.0, 8.58, 16.11], [2.12, 6.87, 17.26], [-0.01, 10.32, 18.53], [2.1, 8.61, 19.74], [-0.0, 6.89, 20.94], [2.11, 5.17, 22.16], [-0.0, 8.62, 23.37], [2.11, 6.89, 24.6], [0.0, 5.18, 25.82], [2.11, 8.62, 27.07], [6.32, 8.62, 2.48], [4.22, 5.17, 3.73], [6.32, 6.88, 4.95], [4.22, 8.59, 6.16], [6.33, 5.14, 7.4], [4.22, 6.85, 8.62], [6.32, 8.57, 9.81], [4.31, 10.28, 10.88], [6.36, 6.79, 12.31], [4.36, 8.25, 13.52], [6.3, 10.3, 14.74], [4.22, 8.59, 16.13], [6.3, 6.89, 17.29], [4.22, 10.34, 18.45], [6.32, 8.62, 19.72], [4.21, 6.89, 20.95], [6.32, 5.17, 22.16], [4.21, 8.62, 23.37], [6.32, 6.9, 24.6], [4.21, 5.18, 25.82], [6.32, 8.62, 27.06], [-2.1, 6.05, 2.51], [-4.21, 7.75, 3.78], [-2.1, 9.46, 4.96], [-4.21, 6.01, 6.17], [-2.1, 7.73, 7.39], [-4.2, 9.44, 8.6], [-2.09, 5.98, 9.79], [-4.21, 7.68, 11.04], [-2.08, 9.37, 12.28], [-2.03, 7.71, 14.77], [-4.23, 5.99, 16.0], [-2.11, 9.44, 17.29], [-4.21, 7.74, 18.52], [-2.11, 6.03, 19.71], [-4.21, 9.47, 20.94], [-2.11, 7.75, 22.16], [-4.21, 6.03, 23.37], [-2.11, 9.48, 24.59], [-4.21, 7.76, 25.77], [-2.11, 6.06, 27.04], [2.11, 0.89, 2.51], [0.0, 2.58, 3.78], [2.11, 4.31, 4.95], [0.01, 0.85, 6.18], [2.12, 2.58, 7.38], [0.01, 4.29, 8.6], [2.12, 0.84, 9.83], [-0.02, 2.56, 10.98], [2.11, 4.3, 12.26], [0.05, 0.84, 13.41], [2.06, 2.57, 14.77], [-0.03, 0.87, 16.2], [2.12, 4.28, 17.28], [-0.0, 2.6, 18.56], [2.11, 0.87, 19.73], [-0.0, 4.32, 20.95], [2.11, 2.6, 22.16], [0.0, 0.87, 23.37], [2.11, 4.32, 24.59], [0.0, 2.6, 25.77], [2.11, 0.9, 27.04], [2.11, 6.05, 2.51], [0.0, 7.74, 3.78], [2.11, 9.46, 4.96], [0.0, 6.01, 6.18], [2.12, 7.72, 7.39], [0.02, 9.44, 8.62], [2.12, 6.01, 9.84], [-0.01, 7.69, 10.99], [0.0, 6.03, 13.38], [2.14, 7.73, 14.79], [0.03, 6.03, 16.14], [2.1, 9.44, 17.33], [0.0, 7.75, 18.55], [2.11, 6.02, 19.73], [-0.0, 9.48, 20.96], [2.11, 7.75, 22.16], [0.0, 6.03, 23.37], [2.11, 9.48, 24.59], [-0.0, 7.76, 25.77], [2.11, 6.06, 27.04], [6.32, 6.05, 2.51], [4.22, 7.74, 3.77], [6.32, 9.46, 4.95], [4.22, 6.01, 6.18], [6.33, 7.72, 7.39], [4.21, 9.42, 8.56], [6.34, 5.98, 9.83], [4.23, 7.72, 11.03], [6.28, 9.41, 12.28], [4.23, 5.84, 13.41], [6.4, 7.69, 14.81], [4.22, 6.03, 16.16], [6.32, 9.46, 17.27], [4.21, 7.76, 18.56], [6.32, 6.03, 19.74], [4.21, 9.48, 20.94], [6.32, 7.76, 22.16], [4.21, 6.03, 23.37], [6.32, 9.48, 24.59], [4.21, 7.76, 25.77], [6.32, 6.06, 27.04], [-5.28, 5.03, 12.95]]}, "run_times": ["search for forms and paths on the learned potential PET-MAD (191 atoms): 1,732 s on 16 vCPUs (AMD EPYC).", "r²SCAN relaxations of forms, paths and saddles in the DFT code, 6 runs (191 atoms): 28 to 105 s each on one H100.", "force constants on the learned potential PET-MAD, from which DFT's optimiser starts, 5 runs (191 atoms): 90 to 262 s each on 8 vCPUs (AMD EPYC, Intel Xeon).", "search for forms and paths on the learned potential PET-MAD, 8 runs (127 to 191 atoms): 2 to 282 s each on 8 vCPUs (AMD EPYC, Intel Xeon).", "r²SCAN single point, with a search for lower electronic states, in the DFT code, 16 runs (127 to 432 atoms): 30 to 143 s each on one H100.", "PBEsol stresses of the perfect crystal, for its lattice, in the DFT code (2 atoms): 10 s on 16 vCPUs (AMD EPYC).", "PBEsol single point, with a search for lower electronic states, in the DFT code, 6 runs (127 to 191 atoms): 19 to 38 s each on one H100.", "RPBE stresses of the perfect crystal, for its lattice, in the DFT code (2 atoms): 8 s on 16 vCPUs (AMD EPYC).", "RPBE single point, with a search for lower electronic states, in the DFT code, 6 runs (127 to 191 atoms): 20 to 33 s each on one H100.", "r²SCAN single point, with a search for lower electronic states, in the DFT code, 2 runs (128 to 192 atoms): 207 to 923 s each on 16 vCPUs (AMD EPYC).", "PBEsol single point, with a search for lower electronic states, in the DFT code, 2 runs (128 to 192 atoms): 87 to 437 s each on 16 vCPUs (AMD EPYC).", "RPBE single point, with a search for lower electronic states, in the DFT code, 2 runs (128 to 192 atoms): 80 to 378 s each on 16 vCPUs (AMD EPYC).", "r²SCAN relaxations of forms, paths and saddles in the DFT code, 4 runs (127 atoms): 193 to 794 s each on 8 vCPUs (AMD EPYC 9755).", "r²SCAN relaxation (127 atoms): 154 s on 8 vCPUs (AMD EPYC 9755).", "r²SCAN relaxation (431 atoms): 15 s on one H100."]}